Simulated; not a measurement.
{"material": "R-3m Ba₃Nb₂O₈(0001) on Fm-3m ZrO₂(111)", "family": "junctions of semiconductors and insulators", "design": {"substrate": "ZrO2 Fm-3m", "film": "Ba3Nb2O8", "fit": 1}, "method": "One abrupt interface between two stoichiometric slabs in vacuum, at 0 K, with the film strained to the substrate. Indices are on the axes of each space group's standard setting. Each crystal was relaxed beforehand in r²SCAN+rVV10 in VASP. The learned potential PET-MAD ranked its faces and endings, and with D3 chose the arrangement, and but for magnetic metals and some other magnets set the film's thinning and inner displacements and each slab's far face, which DFT holds as they are. r²SCAN+rVV10 in our DFT code (PAW, 480 eV, dipole correction) relaxed up to 6 Å on each side of the interface, and the same atoms of each slab alone, for up to three pairs of endings. The values are those of the pair with the highest work of separation less the cost of its two cuts, which is the potential's less what the bare slabs gain in DFT. Band edges are those of the unstrained bulk crystals in HSE06, plus any spin–orbit shift from r²SCAN in VASP, lined up by the atoms' potentials in each slab's middle, and followed to the interface along any field there.", "check_against_measurements": {"summary": "The valence offsets were compared with published measurements on 103 pairs, whatever face was measured, and the conduction offsets on 40, many of them derived from measured gaps. They were 0.91 and 0.93 eV off (root mean square). Half of the valence offsets were within 0.38 eV, but 19 missed by over 1 eV, and the worst by 3.9 eV. Sorted afterwards, those with a face that is said to be made neutral by a partly filled plane, or with a warning of a field, did no better than predicting no change, and those with a gap of over 6 eV were about 1.2 eV off. The work and the dipole are unchecked. About a fifth of the library was added after this comparison: most of its magnets, ordered alloys and semimetals, every crystal of over 24 atoms, and those with Pr, Nd or a noble gas.", "properties": {"valence offset": {"bar": "missed, with a mean error in a change of 0.92 eV, against a bar of 0.35 and 1.76 for predicting no change", "least_change_taken_as_resolved": "0.95 eV"}, "conduction offset": {"bar": "missed, with a mean error in a change of 0.70 eV, against a bar of 0.35 and 1.42 for predicting no change", "least_change_taken_as_resolved": "0.95 eV"}}}, "known_limit": "Our DFT code often warns that a k-mesh, which is shifted off Γ, lacks the crystal's symmetry. For 107 bulk crystals with that warning, the HSE06 gaps were within 0.1 eV of VASP's. Its effect on the slabs is untested.", "warnings": ["Nothing tests whether the two crystals would react, or whether this interface could be grown. Other faces, endings or oxygen contents can give very different values."], "substrate": {"formula": "ZrO2", "space_group": "Fm-3m", "lattice_lengths_A": [5.081, 5.081, 5.081], "face": "(111)", "cells_in_the_ending": 1, "outer_planes_before_relaxing": "O, Zr at 0.7 Å, O at 1.5 Å, O at 2.9 Å", "hse06_gap_eV": 5.0, "r2scan_rvv10_gap_without_spin_orbit_coupling_eV": 3.89, "spin_orbit_coupling_included": true, "bare_ionisation_energy_eV": 7.88, "bare_electron_affinity_eV": 2.89}, "film": {"formula": "Ba3Nb2O8", "space_group": "R-3m", "lattice_lengths_A": [6.006, 6.006, 21.349], "face": "(0001)", "cells_in_the_ending": 1, "outer_planes_before_relaxing": "Ba, O₃ at 0.7 Å, Nb at 1.3 Å, O at 2.6 Å", "note": "The lattice lengths are the unstrained crystal's, and the bare levels the strained film's.", "hse06_gap_eV": 6.19, "r2scan_rvv10_gap_without_spin_orbit_coupling_eV": 5.24, "spin_orbit_coupling_included": true, "bare_ionisation_energy_eV": 5.56, "bare_electron_affinity_eV": -0.63}, "fit": "1 cell of Ba₃Nb₂O₈(0001) on 3 of ZrO₂(111), with [11-20] along [1-21], in 33.5 Å² and 102 atoms; the film is strained by +3.6% and +3.6% in the plane and −2.2% along its normal", "values": {"valence_offset_eV": -0.89, "conduction_offset_eV": 0.3, "work_of_separation_J_per_m2": 0.65, "shortest_distance_across_A": 2.17, "interface_dipole_eV": -3.21, "alignment": "straddling (type I), with the lower conduction edge in ZrO₂ and the higher valence edge in ZrO₂"}, "standard_errors": {}, "definitions": {"valence_offset_eV": "The film's valence edge less the substrate's.", "conduction_offset_eV": "The film's conduction edge less the substrate's.", "work_of_separation_J_per_m2": "The energy to part the interface into two relaxed slabs, with the film still strained.", "shortest_distance_across_A": "The shortest distance between an atom of the substrate and one of the film.", "interface_dipole_eV": "How far joining raises the film's levels against the substrate's, from where a common vacuum level puts them."}, "search": ["the learned potential PET-MAD, with D3's dispersion, relaxed 32 placings, and has a work of separation of 0.57 J/m² for this one", "ZrO₂ ends, before relaxing and in one cell of its face, in O, Zr at 0.7 Å, O at 1.5 Å, O at 2.9 Å", "Ba₃Nb₂O₈ ends, before relaxing and in one cell of its face, in Ba, O₃ at 0.7 Å, Nb at 1.3 Å, O at 2.6 Å"], "other_endings": [], "bonding": "shortest distance across 2.17 Å (O–Zr, the film's atom first); contacts within 1.17 times their covalent radii and 0.7 Å of both atoms' shortest: O–Zr 3.0 per nm² at 2.17 Å, Ba–O 8.9 per nm² at 2.63–3.23 Å", "structure": {"cell_A": [[0.0, 6.223, 0.0], [-5.389, -3.111, 0.0], [0.0, 0.0, 56.0]], "symbols": "O Zr O O Zr O O Zr O O Zr O O Zr O O Zr O O Zr O O Zr O O Zr O O Zr O O Zr O O Zr O O Zr O O Zr O O Zr O O Zr O O Zr O O Zr O O Zr O O Zr O O Zr O Ba O O O Nb O Ba O Nb O O O Ba Ba O O O Nb O Ba O Nb O O O Ba Ba O O O Nb O Ba O Nb O O O Ba", "substrate_atoms": 63, "positions_from_the_learned_potential_A": [[-3.59, 2.07, 7.61], [-3.59, -0.01, 8.4], [-1.79, 1.04, 9.14], [-3.59, -0.0, 10.55], [-1.8, 1.03, 11.3], [-3.59, 2.07, 12.03], [-1.8, 1.04, 13.5], [-3.59, 2.07, 14.23], [-3.59, 0.0, 14.96], [-3.59, 2.07, 16.43], [-3.59, -0.0, 17.16], [-1.8, 1.04, 17.9], [-3.59, -0.0, 19.36], [-1.8, 1.04, 20.1], [-3.59, 2.07, 20.83], [-1.79, 1.05, 22.31], [-3.6, 2.08, 23.02], [-3.57, 0.01, 23.78], [-3.6, 2.07, 25.24], [-3.61, -0.01, 25.9], [-1.7, 1.12, 26.75], [-5.39, -1.04, 7.61], [-0.0, 6.21, 8.4], [-3.59, 4.15, 9.14], [-5.39, 3.11, 10.55], [-3.6, -2.08, 11.3], [-5.39, -1.04, 12.03], [-3.59, -2.07, 13.5], [-5.39, -1.04, 14.23], [-0.0, 0.0, 14.96], [-5.39, -1.04, 16.43], [-0.0, 0.0, 17.16], [-3.59, -2.07, 17.9], [-0.0, 0.0, 19.36], [-3.59, -2.07, 20.1], [-5.39, -1.04, 20.83], [-3.6, -2.07, 22.31], [-5.39, -1.04, 22.99], [-5.39, 3.09, 23.78], [-5.38, -1.05, 25.13], [-0.0, 0.02, 25.92], [-3.66, -2.02, 26.74], [-1.79, 5.19, 7.61], [-1.8, 3.1, 8.4], [-5.39, 1.04, 9.14], [-1.8, 3.11, 10.55], [-0.0, 4.15, 11.3], [-1.8, 5.18, 12.03], [-0.0, 4.15, 13.5], [-1.8, 5.19, 14.23], [-1.8, 3.11, 14.96], [-1.8, 5.19, 16.43], [-1.8, 3.11, 17.16], [-0.0, 4.15, 17.9], [-1.8, 3.11, 19.36], [0.0, 4.15, 20.1], [-1.8, 5.19, 20.83], [-0.0, 4.14, 22.31], [-1.79, -1.03, 23.02], [-1.82, 3.13, 23.79], [-1.79, -1.02, 25.24], [-1.79, 3.11, 25.9], [-0.01, 4.02, 26.74], [-1.98, -1.1, 48.39], [-2.07, 1.5, 47.76], [-4.18, 3.72, 47.82], [-5.04, 0.8, 47.84], [-3.78, 2.01, 47.22], [-2.01, -1.15, 46.0], [-0.15, 2.02, 45.83], [-3.86, 1.99, 45.39], [-1.98, -1.12, 44.16], [-3.75, -1.1, 43.6], [-1.11, 3.57, 43.6], [-1.09, 0.41, 43.6], [-3.78, 2.0, 42.88], [-0.19, 2.0, 41.59], [-0.21, 5.09, 40.86], [-2.86, 0.42, 40.87], [-2.88, 3.58, 40.87], [-1.98, -1.12, 40.29], [-0.19, 1.99, 39.06], [-3.78, 2.0, 38.76], [-1.99, -1.11, 38.46], [-0.19, 2.0, 37.23], [-1.96, 2.01, 36.65], [-4.7, -2.65, 36.65], [-4.68, 0.41, 36.65], [-1.98, -1.11, 35.93], [-3.78, 2.0, 34.63], [-3.8, -1.13, 33.9], [-1.06, 3.53, 33.91], [-1.08, 0.47, 33.91], [-0.18, 1.99, 33.34], [-4.13, 2.0, 32.1], [-1.67, -0.93, 31.62], [-0.34, 1.79, 31.54], [-3.68, 2.11, 30.3], [-5.26, 2.6, 29.47], [-3.21, 0.4, 29.76], [-2.34, 3.33, 29.91], [-0.05, 2.14, 29.14]], "relaxed_positions_A": [[-3.59, 2.07, 7.61], [-3.59, -0.01, 8.4], [-1.79, 1.04, 9.14], [-3.59, -0.0, 10.55], [-1.8, 1.03, 11.3], [-3.59, 2.07, 12.03], [-1.8, 1.04, 13.5], [-3.59, 2.07, 14.23], [-3.59, 0.0, 14.96], [-3.59, 2.07, 16.43], [-3.59, 0.0, 17.16], [-1.8, 1.04, 17.9], [-3.59, 0.0, 19.36], [-1.8, 1.04, 20.1], [-3.59, 2.07, 20.83], [-1.79, 1.06, 22.29], [-3.66, 2.1, 23.03], [-3.49, 0.0, 23.78], [-3.68, 2.03, 25.36], [-3.63, -0.09, 25.84], [-1.61, 1.19, 26.87], [-5.39, -1.04, 7.61], [-0.0, 6.21, 8.4], [-3.59, 4.15, 9.14], [-5.39, 3.11, 10.55], [-3.6, -2.08, 11.3], [-5.39, -1.04, 12.03], [-3.59, -2.07, 13.5], [-5.39, -1.04, 14.23], [0.0, 0.0, 14.96], [-5.39, -1.04, 16.43], [0.0, 0.0, 17.16], [-3.59, -2.07, 17.9], [0.0, 0.0, 19.36], [-3.59, -2.07, 20.1], [-5.39, -1.04, 20.83], [-3.59, -2.05, 22.27], [-5.38, -1.11, 23.01], [-5.38, 3.08, 23.68], [-5.39, -0.94, 25.09], [0.0, -0.18, 26.52], [-3.68, -2.01, 26.79], [-1.79, 5.19, 7.61], [-1.8, 3.1, 8.4], [-5.39, 1.04, 9.14], [-1.8, 3.11, 10.55], [-0.0, 4.15, 11.3], [-1.8, 5.18, 12.03], [0.0, 4.15, 13.5], [-1.8, 5.19, 14.23], [-1.8, 3.11, 14.96], [-1.8, 5.19, 16.43], [-1.8, 3.11, 17.16], [0.0, 4.15, 17.9], [-1.8, 3.11, 19.36], [0.0, 4.15, 20.1], [-1.8, 5.19, 20.83], [-0.0, 4.09, 22.32], [-1.73, -1.0, 23.03], [-1.91, 3.13, 23.8], [-1.72, -1.01, 25.35], [-1.82, 3.07, 25.84], [-0.04, 3.94, 26.88], [-2.25, -0.87, 48.23], [-2.35, 1.73, 47.6], [-4.45, 3.95, 47.66], [-5.32, 1.03, 47.68], [-4.05, 2.24, 47.06], [-2.28, -0.92, 45.84], [-0.42, 2.25, 45.67], [-4.13, 2.22, 45.23], [-2.26, -0.89, 44.01], [-4.03, -0.88, 43.44], [-1.38, 3.79, 43.44], [-1.36, 0.64, 43.45], [-4.05, 2.22, 42.72], [-0.46, 2.22, 41.43], [-0.48, 5.32, 40.7], [-3.13, 0.65, 40.71], [-3.15, 3.8, 40.71], [-2.26, -0.89, 40.13], [-0.46, 2.22, 38.9], [-4.05, 2.22, 38.6], [-2.26, -0.89, 38.3], [-0.46, 2.22, 37.07], [-2.23, 2.23, 36.49], [-4.97, -2.43, 36.49], [-4.95, 0.64, 36.49], [-2.26, -0.89, 35.77], [-4.05, 2.22, 34.47], [-4.08, -0.9, 33.75], [-1.34, 3.76, 33.75], [-1.35, 0.69, 33.75], [-0.45, 2.21, 33.19], [-4.66, 2.24, 31.72], [-2.04, -0.71, 31.61], [-0.53, 1.95, 31.4], [-3.95, 2.36, 30.02], [-5.25, 2.84, 28.69], [-3.33, 0.68, 29.65], [-2.57, 3.56, 29.94], [-0.28, 2.4, 29.0]], "largest_force_eV_per_A": 0.067}, "run_times": ["structure search with the learned potential PET-MAD and D3 (102 atoms): 228 s on 16 vCPUs (Intel Xeon).", "r²SCAN+rVV10 potentials and edges of a bulk crystal in our DFT code, 2 runs (3 to 13 atoms): 3 to 6 s each on 16 vCPUs (AMD EPYC).", "HSE06 band edges of a bulk crystal in our DFT code, 2 runs (3 to 13 atoms): 7 to 11 s each on 16 vCPUs (AMD EPYC, Intel Xeon).", "r²SCAN+rVV10 relaxation of a slab in our DFT code, 3 runs (39 to 102 atoms): 38 to 669 s each on 16 vCPUs (AMD EPYC).", "r²SCAN+rVV10 single point of a slab in our DFT code, 3 runs (39 to 102 atoms): 38 to 104 s each on 16 vCPUs (Intel Xeon)."]}